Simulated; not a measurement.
{"property": "nucleation of a metal on a surface: a small cluster, flat against heaped", "metal": "Sn", "atoms": 3, "substrate": "bare wurtzite ZnO(10-10)", "series": ["Sn clusters on bare wurtzite ZnO(10-10), by the number of atoms", "Clusters of 3 atoms on bare wurtzite ZnO(10-10), by the metal", "Clusters of 3 Sn atoms, by the substrate"], "slab": "The slab was cut from the bulk crystal, with 4 bilayers, of which the lowest 2 are held. Its back is bare and relaxed. Its cell has 128 atoms.", "method": "Plane-wave PAW DFT, with a dipole correction, a 2×2 k-mesh shifted off Γ and 0.03 eV of Gaussian smearing, from which the energies are extrapolated to none. r²SCAN+rVV10 (cutoff 570 eV) chose the structures. PBEsol (510 eV) and rev-vdW-DF2 (510 eV) relaxed those again wherever they give a value, with no wider search. All are on r²SCAN+rVV10's lattice. In the DFT code each final energy had a search for lower electronic states with collinear spins, which doesn't try every magnetic order. There is no spin–orbit, zero-point or thermal term, and no vibrations were calculated. The free atom is in each method's lowest state, which needn't be the real atom's.", "search": "The learned potentials PET-MAD-S v1.6.0 and PET-OMat-S v1.0.0 (with D3) and a third one relaxed 370 random, grown and altered starts, and any that split or came within 4.3 Å of its periodic image was dropped. r²SCAN+rVV10 at 450 eV on a 1×1 k-mesh shifted off Γ began to relax 17 of their low structures, and went on with 9, of which 4 had the full settings. A potential also chose some of the relaxations' steps, but every structure here ends on DFT's own forces (at most 0.06 eV/Å, or 0.08 in the other relaxed methods).", "definitions": "A cluster is heaped if an atom sits on top of others, or stands over 1.2 Å above one and clearly further from the slab, so an upright one counts. Any other is called flat, and can be tilted, puckered or even three-dimensional. Either may be a saddle. One under which a bond of the slab has parted counts apart, as reacted. Reactions, alloying and defects weren't searched for. But for their difference, the energies are of the lower of flat and heaped, and a positive binding is a gain.", "known_errors": "This method missed our own marks against measurements. In r²SCAN+rVV10, dimers' binding on metals had a median error of 47% (0.09 eV; always guessing the measured median gives 34%), too strong in 6 of 14, with the right sign in 10 of 11 changes over 0.1 eV. Lone atoms' binding, nearly all on metals, had a median error of 26% (0.53 eV; always guessing the measured median gives 15%), too strong in 21 of 26, with the right sign in 48 of 62 changes over 0.1 eV. Whether the flat cluster of six is the lower gave the observed wetting in 50 of 59 pairs, and wrongly said 'wets' in 9 and 'does not wet' in 0, while guessing that metals alone are wetted gets 50. No nitride, silica or passivated face was among these. A search of twice the effort from another seed, on 25 random pairs of this sort, ended over 0.1 eV lower for 8 of 129 structures and as much higher for 1 (by at most 1.2 eV, or 11% of that one's binding against free atoms). It found 6 forms that the first hadn't, and missed 3. With a denser mesh (and a metal one layer thicker) or a wider sheet, the binding per atom of 12 clusters of four against free atoms moved by at most 0.09 eV (2%). Heaped less flat moved by at most 0.11 eV (10% of its mean size), but for one case whose new search missed the lowest heap, by 2.0 eV.", "doubts": ["Some of these results are doubtful; see the notes after them."], "energies_eV": {"heaped less flat, for the whole cluster (positive if flat is lower)": {"r²SCAN+rVV10": 1.43, "PBEsol": 1.44, "rev-vdW-DF2": 1.48}, "binding per atom, against lone adatoms": {"r²SCAN+rVV10": 0.81, "PBEsol": 0.78, "rev-vdW-DF2": 0.64}, "binding of the last atom, against a lone adatom": {"r²SCAN+rVV10": 1.38, "PBEsol": 1.42, "rev-vdW-DF2": 1.19}, "binding per atom, against free atoms": {"r²SCAN+rVV10": 3.22, "PBEsol": 3.31, "rev-vdW-DF2": 3.2}}, "agreement_on_the_sign": {"heaped less flat, for the whole cluster (positive if flat is lower)": "all 3 methods agree", "binding per atom, against lone adatoms": "all 3 methods agree"}, "structures_in_r²SCAN+rVV10": {"surface_cell_ang": [[12.9, 0.0], [0.0, 10.39]], "flat": {"shape": "a line", "raised_atoms": 0, "distances_between_neighbours_ang": [2.85, 2.91], "each_atom's_nearest_in_the_slab_ang": ["O 2.24, O 2.24", "O 2.21, O 2.21", "Zn 2.69, Zn 2.69"], "heights_over_the_clean_slab's_highest_atom_but_H_ang": [1.75, 1.7, 2.39], "largest_move_of_a_slab_atom_but_H_ang": 0.6, "bader_charge_e": 1.32, "atoms'_Hirshfeld_moments_muB": [0.0, 0.0, 0.0], "moment_of_the_cell_muB": 0.0, "highest_filled_and_lowest_empty_level_on_the_mesh_from_the_vacuum_eV": [-4.85, -4.14], "binding_within_the_cluster_lifted_off_and_frozen_eV": 4.73, "binding_of_that_frozen_cluster_to_the_slab_eV": 4.92, "distance_to_its_periodic_image_ang": 4.8, "atoms_from_its_middle_ang": ["Sn 0.00 -2.80 -0.20", "Sn 0.00 2.81 -0.25", "Sn 0.00 -0.01 0.44"], "nearest_slab_atoms_ang": ["O -1.45 2.48 -1.89", "O 1.45 2.48 -1.89", "O -1.45 -2.81 -1.91", "O 1.45 -2.81 -1.91", "Zn -1.51 0.41 -1.74", "Zn 1.51 0.41 -1.74", "Zn 0.00 2.96 -3.13", "Zn 0.00 -1.98 -3.06", "Zn -1.56 -4.68 -2.26", "Zn 1.56 -4.68 -2.26"]}, "heaped": {"shape": "planar", "raised_atoms": 1, "distances_between_neighbours_ang": [2.65, 2.94, 2.99], "each_atom's_nearest_in_the_slab_ang": ["O 4.60", "Zn 2.62", "O 2.11"], "heights_over_the_clean_slab's_highest_atom_but_H_ang": [4.53, 2.68, 1.74], "largest_move_of_a_slab_atom_but_H_ang": 0.47, "bader_charge_e": 0.5, "atoms'_Hirshfeld_moments_muB": [0.0, 0.0, 0.0], "moment_of_the_cell_muB": 0.0, "highest_filled_and_lowest_empty_level_on_the_mesh_from_the_vacuum_eV": [-5.24, -3.81], "binding_within_the_cluster_lifted_off_and_frozen_eV": 5.52, "binding_of_that_frozen_cluster_to_the_slab_eV": 2.7, "distance_to_its_periodic_image_ang": 7.6, "atoms_from_its_middle_ang": ["Sn 0.00 0.32 1.55", "Sn 0.00 -1.58 -0.30", "Sn 0.00 1.26 -1.24"], "nearest_slab_atoms_ang": ["O 0.00 0.18 -3.05", "Zn 0.00 -1.85 -2.91", "Zn 0.00 3.43 -2.94", "Zn -1.67 0.79 -3.95", "Zn 1.68 0.79 -3.95"]}}, "lone_adatom": {"binding_against_the_free_atom_eV": {"r²SCAN+rVV10": 2.41, "PBEsol": 2.54, "rev-vdW-DF2": 2.56}, "in_r²SCAN+rVV10": {"each_atom's_nearest_in_the_slab_ang": ["O 2.19, O 2.25"], "heights_over_the_clean_slab's_highest_atom_but_H_ang": [1.69], "largest_move_of_a_slab_atom_but_H_ang": 0.52, "bader_charge_e": 0.73, "atoms'_Hirshfeld_moments_muB": [0.0], "moment_of_the_cell_muB": 0.0, "highest_filled_and_lowest_empty_level_on_the_mesh_from_the_vacuum_eV": [-4.44, -4.01]}}, "free_atom's_unpaired_electrons": {"r²SCAN+rVV10": 2.0, "PBEsol": 2.0, "rev-vdW-DF2": 2.0, "HSE06+D3(BJ)": 2.0}, "clean_slab_in_r²SCAN+rVV10": {"band_edges_from_the_vacuum_on_a_2x2_mesh_through_Gamma_eV": [-5.91, -4.65]}, "other_runs": "Those of the lone adatom, the clean slab and the other references are in this pair's record of two atoms, and each smaller cluster's in its own.", "notes_on_the_results": {"doubts": ["With 1 Sn a reacted structure lies lower in r²SCAN+rVV10, so the intact ones that the energies use are only metastable.", "The program questioned the state or energy of the free atom in PBEsol (fractionally_occupied_shell) and the free atom in rev-vdW-DF2 (fractionally_occupied_shell)."]}, "run_times": ["relaxations with a learned potential, and not DFT, 4 runs (131 atoms): 1 to 13 s each on one shared H100.", "search for a cluster's structures on the learned potential PET-MAD-S v1.6.0 (131 atoms): 852 s on 8 vCPUs (AMD EPYC).", "search for a cluster's structures on the learned potential PET-OMat-S v1.0.0 (131 atoms): 525 s on 8 vCPUs (AMD EPYC).", "r²SCAN+rVV10 points of a first look at a cluster, in the DFT code, 10 runs (131 atoms): 165 to 248 s each on 8 vCPUs (AMD EPYC, AMD EPYC 9755, Intel Xeon).", "r²SCAN+rVV10 points of a first look at a cluster (first steps chosen on PET-MAD-S v1.6.0, corrected to them), in the DFT code, 4 runs (131 atoms): 218 to 358 s each on 8 vCPUs (AMD EPYC).", "r²SCAN+rVV10 points of a first look at a cluster (first steps chosen on PET-OMat-S v1.0.0, corrected to them), in the DFT code, 3 runs (131 atoms): 130 to 188 s each on 8 vCPUs (AMD EPYC).", "r²SCAN+rVV10 points that relax a cluster (first steps chosen on PET-MAD-S v1.6.0, corrected to them), in the DFT code, 3 runs (131 atoms): 134 to 1,067 s each on 8 vCPUs (AMD EPYC, Intel Xeon).", "r²SCAN+rVV10 points that relax a cluster (first steps chosen on PET-OMat-S v1.0.0, corrected to them), in the DFT code (131 atoms): 371 s on 8 vCPUs (Intel Xeon).", "r²SCAN+rVV10 points that relax a cluster, in the DFT code, 5 runs (131 atoms): 38 to 2,560 s each on 8 vCPUs (AMD EPYC, Intel Xeon).", "r²SCAN+rVV10 points that relax a cluster, with the search for lower states (first steps chosen on PET-MAD-S v1.6.0, corrected to them), in the DFT code (131 atoms): 732 s on 16 vCPUs (Intel Xeon).", "r²SCAN+rVV10 points that relax a cluster, with the search for lower states, in the DFT code, 3 runs (131 atoms): 319 to 960 s each on 16 vCPUs (AMD EPYC).", "PBEsol points that relax a cluster, with the search for lower states (first steps chosen on PET-MAD-S v1.6.0, corrected to them), in the DFT code (131 atoms): 262 s on 16 vCPUs (Intel Xeon).", "rev-vdW-DF2 points that relax a cluster, with the search for lower states (first steps chosen on PET-MAD-S v1.6.0, corrected to them), in the DFT code (131 atoms): 367 s on 16 vCPUs (Intel Xeon).", "r²SCAN+rVV10 single points of a cluster lifted off its slab, with the search for lower states, in the DFT code, 2 runs (3 atoms): 73 to 105 s each on 8 vCPUs (AMD EPYC 9755).", "PBEsol points that relax a cluster, with the search for lower states, in the DFT code (131 atoms): 207 s on 16 vCPUs (AMD EPYC).", "rev-vdW-DF2 points that relax a cluster, with the search for lower states, in the DFT code (131 atoms): 323 s on 16 vCPUs (Intel Xeon)."]}